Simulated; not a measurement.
{"formula": "Ba5Rh2O9", "space_group": "P321", "property": "phonon spectrum", "method": {"name": "harmonic phonons by finite displacements in r²SCAN", "program": "The DFT code for the forces and phonopy 4.13 for the interpolation, with our own scripts for the force constants and sums", "known_error": "In our tests on crystals that r²SCAN makes magnetic metals, the highest optical frequency at Γ, without any longitudinal shift, was typically 4% from the measured one and at worst 19% (12 crystals), but it gave a stable ferromagnet (hcp Co) a large imaginary mode in two programs."}, "notes": ["The force constants are from frozen waves at 4 distinct wavevectors, on a superlattice that is at least 17 Å across.", "The electrons are smeared by 0.15 eV, which weakens any anomaly that comes from the Fermi surface.", "The sums over the modes are given whether or not the crystal survives to each temperature, and leave out anharmonicity, thermal expansion, the electrons' part and the spins' part.", "The k-points can move a metal's low modes far: in our tests a denser mesh raised one by half in one metal, and made a large imaginary one real in another.", "The spectrum is that of this magnetic state, and weak moments that the real metal lacks could hide an instability.", "An instability that the Fermi surface causes between the calculated wavevectors could be missed, as could a weak one to a uniform strain.", "The Debye temperature is that of a Debye spectrum with the same mean frequency, and can lie far from the usual one, which rests on the sound waves.", "The dispersion's lines are in the reciprocal axes of the conventional cell, and run from Γ up to the wave that doubles the primitive cell. A point with * is interpolated, which is least sure for the lowest branches, and can make a real mode imaginary. Only the lowest and the highest modes are listed, and … stands for the rest.", "The remaining notes are on the crystal's structure and ground state.", "Without a U, r²SCAN can turn an insulating oxide or halide with moments into a metal.", "r²SCAN can give a metal moments that are too large, or that the real one lacks, and can choose the wrong order."], "caution": "Some of these results are doubtful; see the notes after them.", "structure": {"cell": {"a": 10.146, "c": 8.842}, "sites": [["Ba", "1a", 0, 0, 0], ["Ba", "2d", "1/3", "2/3", 0.2456], ["Ba", "3e", 0.6334, 0, 0], ["Ba", "3f", 0.673, 0, 0.5], ["Ba", "6g", 0.0331, 0.3362, 0.7375], ["Rh", "2c", 0, 0, 0.3527], ["Rh", "2d", "1/3", "2/3", 0.597], ["Rh", "2d", "1/3", "2/3", 0.8938], ["O", "3f", 0.1522, 0, 0.5], ["O", "6g", 0.0089, 0.8368, 0.2255], ["O", "6g", 0.1687, 0.6497, 0.745], ["O", "6g", 0.1777, 0.4924, 0.0221], ["O", "6g", 0.1784, 0.4996, 0.4714]], "relaxed_in": "r²SCAN", "starting_structure": "a guess, made by putting other elements into another crystal's structure, and relaxing or resizing it with learned potentials"}, "values": {"has_imaginary_modes": false, "highest_frequency_cm-1": 593, "optical_frequencies_at_gamma_cm-1": [55, 55, 58, 64, 64, 65, 69, 69, 72, 72, 73, 73, 73, 74, 77, 77, 82, 82, 84, 84, 86, 88, 88, 92, 92, 95, 98, 100, 100, 103, 106, 108, 108, 111, 111, 111, 113, 113, 118, 121, 123, 123, 135, 135, 140, 140, 145, 145, 150, 150, 151, 159, 159, 162, 162, 163, 171, 175, 182, 188, 220, 232, 234, 234, 245, 247, 247, 247, 257, 258, 258, 262, 280, 280, 292, 292, 295, 295, 297, 297, 302, 302, 303, 306, 306, 312, 312, 314, 314, 319, 319, 320, 327, 327, 329, 330, 333, 333, 333, 336, 336, 336, 383, 384, 384, 393, 393, 397, 397, 402, 412, 415, 415, 421, 425, 426, 426, 430, 435, 435, 435, 436, 441, 441, 465, 466, 466, 467, 475, 475, 475, 492, 492, 502, 517, 528, 528, 537, 563, 563, 593], "frequencies_at_zone_boundary_cm-1": {"A": [37, 37, 41, 41, 51, 51, 62, 64, 64, 72, 72, 73, 73, 74, 75, 77, 79, 79, 81, 81, 83, 83, 85, 86, 89, 89, 93, 94, 105, 105, 110, 110, 112, 113, 114, 114, 114, 116, 116, 119, 119, 121, 131, 133, 133, 135, 137, 137, 139, 139, 146, 146, 146, 153, 154, 160, 160, 163, 163, 167, 167, 184, 186, 224, 232, 232, 234, 235, 245, 245, 247, 248, 248, 255, 256, 286, 286, 288, 288, 295, 295, 302, 302, 304, 304, 305, 307, 307, 312, 312, 313, 313, 320, 320, 326, 326, 326, 328, 335, 335, 336, 338, 338, 355, 356, 371, 378, 378, 392, 395, 395, 396, 396, 401, 408, 408, 413, 420, 420, 423, 426, 430, 431, 431, 434, 434, 436, 464, 472, 473, 473, 483, 491, 491, 491, 508, 508, 515, 515, 516, 546, 560, 560, 588], "M": [38, 38, 39, 41, 55, 57, 59, 61, 64, 66, 69, 70, 71, 72, 74, 74, 75, 77, 80, 81, 82, 85, 85, 87, 89, 89, 90, 95, 95, 97, 98, 100, 100, 101, 106, 107, 108, 111, 113, 114, 115, 119, 121, 122, 122, 136, 137, 139, 143, 145, 147, 149, 151, 157, 157, 158, 163, 163, 167, 174, 175, 177, 181, 218, 226, 228, 233, 235, 243, 245, 254, 257, 259, 263, 269, 279, 281, 291, 292, 293, 296, 297, 297, 299, 302, 302, 306, 306, 308, 310, 310, 315, 316, 317, 322, 326, 329, 329, 330, 332, 335, 335, 340, 342, 345, 378, 380, 388, 391, 391, 394, 403, 404, 407, 409, 417, 421, 425, 426, 428, 431, 432, 434, 442, 444, 445, 450, 454, 460, 472, 472, 478, 479, 481, 487, 488, 500, 506, 509, 511, 537, 578, 584, 588], "L": [43, 44, 48, 50, 52, 53, 55, 60, 65, 68, 70, 71, 74, 74, 76, 78, 81, 82, 82, 84, 86, 88, 89, 90, 91, 92, 94, 94, 99, 100, 100, 102, 106, 107, 109, 109, 114, 118, 121, 121, 125, 125, 132, 133, 134, 134, 137, 137, 138, 140, 143, 144, 144, 153, 158, 163, 165, 165, 168, 170, 171, 176, 183, 221, 223, 228, 234, 235, 244, 246, 248, 250, 250, 255, 255, 277, 279, 281, 289, 296, 296, 300, 301, 302, 304, 305, 306, 307, 309, 310, 312, 316, 317, 318, 323, 324, 329, 331, 332, 339, 343, 344, 346, 357, 357, 372, 374, 377, 390, 390, 395, 396, 400, 401, 408, 412, 416, 418, 418, 425, 427, 430, 431, 434, 437, 441, 450, 452, 464, 468, 478, 483, 488, 490, 491, 496, 501, 512, 517, 530, 531, 568, 576, 583]}, "dispersion_cm-1": {"(ζ, 0, 0)": {"ζ = 0": [0, 0, 0, 55, 55, 58, 64, 64, 65, 69, 69, 72, 72, 73, 73, 73, 74, 77, 77, 82, 82, 84, 84, 86, 88, "…", 517, 528, 528, 537, 563, 563, 593], "ζ = 1/4*": [20, 20, 39, 52, 54, 56, 59, 61, 63, 67, 70, 71, 71, 73, 74, "…", 519, 537, 572, 574, 592], "ζ = 1/2": [38, 38, 39, 41, 55, 57, 59, 61, 64, 66, 69, 70, 71, 72, 74, "…", 511, 537, 578, 584, 588]}, "(ζ, ζ, 0)": {"ζ = 0": [0, 0, 0, 55, 55, 58, 64, 64, 65, 69, 69, 72, 72, 73, 73, 73, 74, 77, 77, 82, 82, 84, 84, 86, 88, "…", 517, 528, 528, 537, 563, 563, 593], "ζ = 1/3*": [41, 44, 44, 44, 47, 47, 59, 59, 66, 66, 66, 67, 72, 74, 74, 76, 77, 77, 82, 82, 85, 85, 85, 85, "…", 503, 503, 509, 509, 536, 583, 583, 587], "ζ = 1/2": [38, 38, 39, 41, 55, 57, 59, 61, 64, 66, 69, 70, 71, 72, 74, "…", 511, 537, 578, 584, 588]}, "(0, 0, ζ)": {"ζ = 0": [0, 0, 0, 55, 55, 58, 64, 64, 65, 69, 69, 72, 72, 73, 73, 73, 74, 77, 77, 82, 82, 84, 84, 86, 88, "…", 517, 528, 528, 537, 563, 563, 593], "ζ = 1/4*": [20, 20, 45, 51, 52, 58, 59, 66, 67, 70, 71, 72, 73, 73, 74, "…", 525, 542, 562, 562, 591], "ζ = 1/2": [37, 37, 41, 41, 51, 51, 62, 64, 64, 72, 72, 73, 73, 74, 75, 77, 79, 79, 81, 81, 83, 83, 85, 86, "…", 515, 515, 516, 546, 560, 560, 588]}}, "density_of_states": {"bin_width_cm-1": 40, "percent_of_modes": [1, 11, 16, 10, 5, 3, 6, 12, 8, 5, 9, 5, 5, 1, 2]}, "mean_frequency_cm-1": 255, "mean_frequency_by_element_cm-1": {"Ba": 98, "Rh": 246, "O": 344}, "debye_temperature_of_the_mean_frequency_K": 489, "widest_gap_cm-1": 30, "branch_groups": [{"branches": 63, "range_cm-1": [0, 188], "kinetic_energy_percent": {"Ba": 70, "Rh": 15, "O": 15}}, {"branches": 12, "range_cm-1": [218, 269], "kinetic_energy_percent": {"O": 81, "Rh": 16}}, {"branches": 30, "range_cm-1": [276, 357], "kinetic_energy_percent": {"O": 91}}, {"branches": 36, "range_cm-1": [371, 546], "kinetic_energy_percent": {"O": 89, "Rh": 10}}, {"branches": 3, "range_cm-1": [560, 593], "kinetic_energy_percent": {"O": 87, "Rh": 12}}], "zero_point_energy_meV_per_atom": 47.4, "vibrational_free_energy_meV_per_atom": {"50 K": 47, "100 K": 44, "200 K": 29, "298 K": 5, "600 K": -108, "1000 K": -315}, "vibrational_entropy_J_per_K_mol_atoms": {"50 K": 3.1, "100 K": 8.9, "200 K": 19.3, "298 K": 27.2, "600 K": 43.3, "1000 K": 55.7}, "isochoric_heat_capacity_J_per_K_mol_atoms": {"50 K": 5.7, "100 K": 11.4, "200 K": 18.4, "298 K": 21.4, "600 K": 23.9, "1000 K": 24.6}, "isochoric_specific_heat_at_298_K_J_per_g_K": 0.33, "mean_on_site_force_constant_N_per_m": {"Ba": 95, "Rh": 492, "O": 124}, "rms_displacement_along_one_axis_at_298_K_Å": {"Ba": 0.095, "Rh": 0.068, "O": 0.097}, "rms_displacement_along_one_axis_at_0_K_Å": {"Ba": 0.038, "Rh": 0.032, "O": 0.061}, "rms_displacement_by_axis_at_298_K_Å": {"Ba": {"c": 0.092, "perpendicular to c": 0.096}, "Rh": {"c": 0.062, "perpendicular to c": 0.071}, "O": {"c": 0.092, "perpendicular to c": 0.099}}}, "ground_state": {"method": "r²SCAN", "program": "dft", "energy_above_hull_meV_per_atom": 0, "magnetic_order": "ferromagnetic", "kind_of_order_is_decided_in_this_method": false}, "notes_on_the_results": {"notes": ["The zone's boundary is listed only where a wave doubles the cell. The softest mode there has 74% of its kinetic energy on Ba, 14% on Rh and 12% on O, and moves the atoms mostly perpendicular to c. Ba moves furthest.", "It's calculated as a metal, without LO–TO splitting, so if the real crystal has a gap, the top of each band of modes may be too low.", "The forces are those of its calculated ferromagnetic order at 0 K.", "The remaining notes are on the crystal's structure and ground state.", "The magnetic order is undecided, since the lowest states are too close to rank with confidence.", "The Rh ions lie on a symmetry axis and, by a rough count from the net moment, may have their d level partly filled. Uniform strains that split it led to no clearly lower state, but no run started from a Jahn–Teller distortion that alternates from ion to ion. So r²SCAN could have missed a gap that needs such a distortion, or an order of the orbitals or charges.", "The ground state's Fermi level lies about 0.5 eV below a gap of about 1.7 eV, with 6 holes between them for every 48 atoms.", "The ground state leaves out spin–orbit coupling, which is strong on Rh, and can change or remove the moments, and with them the order and any gap."]}, "run_times": {"this_property": ["r²SCAN single point, 224 runs (spin-polarised): from 48 s (48 atoms, 72 k-points) to 22 min (96 atoms, 36 k-points) on 16 vCPUs, summing to 23 h.", "phonopy, phonon spectrum and thermal properties from given force constants (48 atoms): 5 s on 4 vCPUs (Intel Xeon).", "phonopy, phonon density of states from given force constants (48 atoms): 2 s on 4 vCPUs (Intel Xeon).", "phonopy, phonon dispersion from given force constants (48 atoms): 1 s on 4 vCPUs (Intel Xeon).", "Together these used 367 vCPU-hours."]}}